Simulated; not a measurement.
{"formula": "LiI·2H2O", "space_group": "P-1", "property": "effective masses", "method": {"name": "r²SCAN+rVV10 without spin–orbit coupling or phonons, as the bare bands' conductivity masses, averaged over each edge's carriers at 300 K", "program": "The DFT code and BoltzTraP2 26.3.1", "known_error": "We have no test on bands as narrow as its holes', whose masses depend strongly on the functional, and whose real carriers often hop as small polarons, while in our tests the electrons' masses of 12 semiconductors were 8% off HSE06's."}, "notes": ["A carrier's mass is the harmonic mean over directions.", "The distance to the next band is the least at one k-point, among the states within 0.1 eV of the edge.", "Spin–orbit coupling on its heavy atoms can change the masses markedly.", "The remaining notes are on the crystal's structure and ground state.", "The gap in r²SCAN+rVV10 is typically 20 to 30% too narrow, by our tests.", "With spin–orbit coupling a gap in r²SCAN+rVV10 is usually too narrow, so it needn't be nearer the real one than the gap without."], "values": {"electron_mass_mₑ": 0.4, "electron_masses_by_direction_mₑ": {"at 20° from a": 0.34, "at 19° from the normal to the ab plane": 0.41, "at 17° from [1−10]": 0.47}, "electron_mass_within_layers_mₑ": 0.4, "electron_density_of_states_mass_mₑ": 0.39, "effective_density_of_conduction_states_at_300_K_per_cm3": 6.2e+18, "conduction_bottom_at": "Γ", "distance_to_the_next_conduction_band_eV": 1.48, "hole_mass_mₑ": 5.1, "hole_masses_by_direction_mₑ": {"at 11° from [1−11]": 3.0, "at 23° from [10−1]": 5.2, "at 11° from b": 18}, "hole_mass_within_layers_mₑ": 7.1, "hole_density_of_states_mass_mₑ": 9.8, "effective_density_of_valence_states_at_300_K_per_cm3": 7.7e+20, "valence_top_at": "Γ", "distance_to_the_next_valence_band_eV": 0.03}, "structure": {"cell": {"a": 5.315, "b": 6.759, "c": 6.868, "alpha": 62.84, "beta": 81.92, "gamma": 67.61}, "sites": [["Li", "2i", 0.2023, 0.1001, 0.0137], ["O", "2i", 0.1114, 0.9799, 0.8099], ["O", "2i", 0.4914, 0.2052, 0.8055], ["H", "2i", 0.0758, 0.1056, 0.6601], ["H", "2i", 0.2717, 0.8529, 0.7978], ["H", "2i", 0.444, 0.2408, 0.6576], ["H", "2i", 0.525, 0.3451, 0.7875], ["I", "2i", 0.2424, 0.3672, 0.2777]], "relaxed_in": "r²SCAN+rVV10", "starting_structure": "a guess, made by putting other elements into another crystal's structure, and relaxing or resizing it with learned potentials"}, "ground_state": {"method": "r²SCAN+rVV10", "program": "dft", "energy_above_hull_meV_per_atom": 0, "magnetic_order": "none"}, "run_times": {"this_property": ["r²SCAN+rVV10 single point with band energies, 5 runs (16 atoms, 60 k-points): from 5 s (bands at 265 k-points) to 16 s (bands at 320 k-points) on 16 vCPUs, summing to 59 s.", "r²SCAN+rVV10 single point with band energies (16 atoms, 60 k-points, bands at 1 k-point): 12 s on 4 vCPUs (Intel Xeon).", "BoltzTraP2, band interpolation and Boltzmann transport (16 atoms, 4 bands, 683 irreducible k-points): 12 s on 4 vCPUs (AMD EPYC).", "Together these used 17 vCPU-minutes."]}}